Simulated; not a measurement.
{"reaction": "Sb(N(CH3)2)3 + HI → Sb(N(CH3)2)2I + HN(CH3)2", "what": "Protolysis in the gas: the I of HI takes the place of N(CH3)2 on Sb, and that leaves with its H.", "about": "One reaction of two uncharged molecules in the gas. The first is a precursor for atomic layer or chemical vapour deposition, a fragment of one or the product of its earlier exchanges, and the other a co-reactant, etchant, by-product or radical that it may meet. Such reactions run where doses overlap, and are only analogues of those on a surface. The reaction was listed by rule, so the same pair may react faster in another way, and its molecules may never have been made. Each is taken as a monomer, though some, such as BH3 and many of Al's, dimerise. Formulas show which atoms are joined, and no multiple bonds.", "method": {"program": "PySCF 2.15.1, in Gaussian basis sets with density fitting. Elements beyond Kr have scalar-relativistic core potentials, and lighter ones no relativity.", "search": "The learned potential OrbMol-v2 searched each molecule's shapes, conformers and spins. It sought the path from random guesses with the bonds half made, and by drawing the free molecules together, and followed each saddle down on both sides. Isomers of one complex are taken to interconvert freely.", "structures": "The lowest few forms of each molecule and the lowest path's saddles were relaxed in ωB97X-D3(BJ), in def2-TZVP with def2-SVP on C and H. So were that path's intermediates, and the reactants' complex and the deepest one where the potential binds them by over 34 kJ/mol, in one whole spin. That functional also gave the harmonic vibrations (by finite differences), the dipoles, the Mayer bond orders and the Hirshfeld charges, whose free atoms are spherical, spin-restricted Hartree–Fock ones.", "energies": "Single points on those structures in def2-TZVPD, with no counterpoise correction. ωB97M-V is the main method, and each molecule has the spin that is lowest in it. Open shells are unrestricted, and so is a singlet saddle, pair's complex or molecule with a partly filled d shell, where ωB97X-D3(BJ) finds that lower. Those states were tested for stability only in that functional, from which the others start. The d⁰ molecules of Cr, Ru and Os were tested too, unless a doubt says otherwise, but are taken as open shells only where all four functionals prefer that by 8 kJ/mol or more, since exact exchange favours it. Other singlet molecules are restricted and untested. r²SCAN has no exact exchange, and usually puts barriers too low. Spin–orbit coupling is left out, but for the levels of free O, OH and halogen atoms, which are from separate first-order PBE0 runs in our DFT code.", "thermal_terms": "Ideal gases at 1 bar, of rigid rotors with unscaled harmonic vibrations, each in one conformer. The entropy of modes under about 100 cm⁻¹ is damped by Grimme's formula. All the methods share these terms.", "rates": "Transition-state theory from the free reactants over each saddle, with Eckart's tunnelling. That is in series with their meeting, as hard spheres 5 Å across, and with the products' parting, by detailed balance with such a meeting (or for a single product, with its falling apart at kT/h). They're forward rates, in the limit of high pressure, with any complex in a steady state. An error of 10 kJ/mol changes one eightfold at 300 °C. The shared entropies' error can be tenfold too, and isn't in the spread."}, "known_errors": ["Against measurements on small molecules, ωB97M-V missed three of our five marks. Its reaction enthalpies are off by 7 kJ/mol on average (8%) in 27 cases with no transition metal, which passed, and by 20 (24%) in 14 with one, which missed. Its 16 rates of abstraction are off threefold on average, which passed. Its 12 other rates are off twentyfold, and their changes between like cases by 106%, which missed. The worst are its only two of transition metals: Ti(NMe2)4 with NH3 is ten million times too slow, for no known reason, and Fe(CO)4 with H2, which changes spin, 20,000 times too fast. Its 20 activation energies are off by 7 kJ/mol (42%), which missed. In that order CCSD(T), which lacks that Ti case, is off by 6%, 16%, elevenfold, eightfold and 21%. Four more cases have no calculated rate. Nearly all the rates are of silanes and germanes, and none is of Mo, W, Ru, Rh or Ir, nor of an exchange between centres, a silylation, an addition to an oxo or a transfer of O.", "In 47 random cases with a rate, most of them small, a separate search from other random starts gave one over ten times higher in 1 (2%), by 300,000 times, and over ten times lower in 2.", "DFT refines only the potential's lowest saddle for a stage, unless that fails. "], "molecules": {"Sb(N(CH3)2)3": {"spin": "singlet", "reacting_bonds": ["Sb–N 2.01 Å, order 0.89"], "charges_e": ["Sb +0.45"], "dipole_D": 0.31, "symmetry_number": 1}, "HI": {"spin": "singlet", "reacting_bonds": ["H–I 1.61 Å, order 0.99"], "dipole_D": 0.51, "symmetry_number": 1}, "Sb(N(CH3)2)2I": {"spin": "singlet", "reacting_bonds": ["Sb–I 2.73 Å, order 0.97"], "charges_e": ["Sb +0.42"], "dipole_D": 2.35, "symmetry_number": 1}, "HN(CH3)2": {"spin": "singlet", "reacting_bonds": ["H–N 1.01 Å, order 0.98"], "dipole_D": 1.07, "symmetry_number": 1}}, "reaction_enthalpy_at_298_K_kJ_mol": {"ωB97M-V": -96.4, "PW6B95-D3(BJ)": -107.1, "PBE0-D3(BJ)": -107.2, "r²SCAN-D4": -103.0, "range": "10.8 kJ/mol, 10% of their mean size", "signs": "agree"}, "of_which_zero_point_kJ_mol": 16.5, "reaction_entropy_at_298_K_J_mol_K": 31.3, "ωB97M-V_reaction_free_energy_at_1_bar_kJ_mol": {"100 °C": -108.3, "200 °C": -111.5, "300 °C": -114.5, "400 °C": -117.4}, "paths": [{"whole_spin": "singlet", "tries": 88, "path": "The lowest found. A lower one may exist.", "stages": [{"no_barrier": "On the potential the free reactants can fall together into the products' complex with no barrier. ωB97X-D3(BJ) single points at 19 places on that approach, from +12 to -129 kJ/mol over those molecules in their lowest spins, show none over 4 kJ/mol, though one between two of them wouldn't show, and that functional and basis tend to bind more than ωB97M-V does."}], "lowest_complexes_found": [{"what": "the products' complex", "enthalpy_over_the_free_reactants_at_298_K_kJ_mol": {"ωB97M-V": -127.3, "PW6B95-D3(BJ)": -136.0, "PBE0-D3(BJ)": -138.6, "r²SCAN-D4": -131.3, "range": "11.3 kJ/mol, 8% of their mean size", "signs": "agree"}, "entropy_at_298_K_J_mol_K": -133.8, "parting": ["Sb–N 2.78 Å, order 0.12", "H–I 3.60 Å, order 0.00"], "forming": ["Sb–I 2.73 Å, order 0.95", "H–N 1.01 Å, order 0.96"], "charge_on_the_first_reactants_atoms_e": 0.07}]}], "rates": {"no_saddle": "The methods enter only by the reaction's free energy, so their agreement says nothing of the rate's error.", "°C": [100, 200, 300, 400], "log10_rate_constant_cm3_per_molecule_and_s": {"hard spheres": [-9.6, -9.6, -9.5, -9.5]}, "ωB97M-V_log10_chance_per_collision": [0.0, 0.0, 0.0, 0.0], "ωB97M-V_limited_at_300_°C_by": "the reactants' meeting, so this is only a ceiling, and the need to line up can make the real rate far lower"}, "run_times": ["search over shapes, conformers and spins, with the learned potential OrbMol-v2 (28 atoms): 161 s on 16 vCPUs (AMD EPYC).", "ωB97X-D3(BJ) relaxations and vibrations, and single points in four functionals, in PySCF (28 atoms): 1,837 s on 16 vCPUs (AMD EPYC).", "search over shapes, conformers and spins, with the learned potential OrbMol-v2, 3 runs (2 to 20 atoms): 7 to 111 s each on 4 vCPUs (AMD EPYC, Intel Xeon).", "ωB97X-D3(BJ) relaxations and vibrations, and single points in four functionals, in PySCF, 2 runs (2 to 10 atoms): 11 to 95 s each on 4 vCPUs (AMD EPYC).", "ωB97X-D3(BJ) relaxations and vibrations, and single points in four functionals, in PySCF (20 atoms): 1,983 s on 8 vCPUs (Intel Xeon).", "search for a reaction's path, with the learned potential OrbMol-v2 (30 atoms): 1,558 s on 16 vCPUs (AMD EPYC).", "ωB97X-D3(BJ) single points along a path, in PySCF (30 atoms): 512 s on 16 vCPUs (AMD EPYC).", "ωB97X-D3(BJ) relaxation of a complex, its vibrations, and single points in four functionals, in PySCF (30 atoms): 5,215 s on 16 vCPUs (AMD EPYC)."]}